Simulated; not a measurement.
{"series": "Adsorption of GaCl3 on bixbyite In₂O₃(111)", "what_changes": "how the surface is ended", "about": "These values are gathered from the members' own records, and the series may have further members that aren't given here. A pair of members is compared in the methods that have both. The methods disagree on it if two put it in opposite orders, each by more than any stated margin, and it's otherwise too close to tell if one is within that margin. Signs are counted likewise. A percentage is null where the mean size is within the margin. Agreement between methods doesn't show that they're right.", "quantities": [{"quantity": "adsorption energy, in eV", "methods_and_checks": ["Plane-wave PAW DFT, with one adsorbate in a periodic slab's cell. A learned potential proposed the poses, r²SCAN+rVV10 relaxed the best, and the other functionals took its lowest structure, which they relaxed again on metals and left as it was elsewhere, so another form may be lower in them. Each value is for the lowest structure found in which the adsorbate stays whole, counted from the clean slab and the free adsorbate, and is negative for binding. A member that reacted in every start, or in effect in its lowest structure, is missing. Reactions weren't searched for and no barrier was calculated, so a member with no remark on a lower product may be only metastable too. Members can also differ in their cell, as each one's coverage shows, and unlike surfaces in their slab's thickness and in how fully they're ended."], "members": [{"member": "bare bixbyite In₂O₃(111)", "note": "0.6 per nm²; Ga bonded to the surface's O at 1.85 Å; counted from the monomer, though its vapour can be largely dimers; its class is unchecked against measurements", "r²SCAN+rVV10": -2.87, "rev-vdW-DF2": -2.38, "RPBE-D3": -2.22, "HSE06-D3": -2.98, "ωB97M-V": -2.93}, {"member": "fluorinated bixbyite In₂O₃(111), with 10.1 F per nm²", "note": "0.6 per nm²; Ga bonded to the surface's F at 1.84 Å, with 1 In–F bond of the slab opened; counted from the monomer, though its vapour can be largely dimers; its class is unchecked against measurements", "r²SCAN+rVV10": -2.25, "rev-vdW-DF2": -1.79, "RPBE-D3": -1.52, "HSE06-D3": -2.22, "ωB97M-V": -2.22}, {"member": "hydroxylated bixbyite In₂O₃(111), with 3.4 bridging OH per nm²", "note": "0.6 per nm²; Ga bonded to the surface's O at 1.85 Å, hydrogen-bonded; counted from the monomer, though its vapour can be largely dimers; its class is unchecked against measurements", "r²SCAN+rVV10": -2.78, "rev-vdW-DF2": -2.3, "RPBE-D3": -2.14, "HSE06-D3": -2.89, "ωB97M-V": -2.79}], "agreement": {"margin": 0.05, "all methods": {"on_each_member's_sign": {"agree": 3, "disagree": 0}, "on_each_pair's_order": {"agree": 3, "disagree": 0}}, "rev-vdW-DF2 against r²SCAN+rVV10": {"on_each_member's_sign": {"agree": 3, "disagree": 0}, "on_each_pair's_order": {"agree": 3, "disagree": 0}, "mean_difference": 0.477, "mean_absolute_difference_as_percent_of_the_mean_size": 18.1, "mean_absolute_difference_in_changes_between_members_as_percent_of_their_mean_size": 4.8}, "RPBE-D3 against r²SCAN+rVV10": {"on_each_member's_sign": {"agree": 3, "disagree": 0}, "on_each_pair's_order": {"agree": 3, "disagree": 0}, "mean_difference": 0.673, "mean_absolute_difference_as_percent_of_the_mean_size": 25.6, "mean_absolute_difference_in_changes_between_members_as_percent_of_their_mean_size": 14.5}, "HSE06-D3 against r²SCAN+rVV10": {"on_each_member's_sign": {"agree": 3, "disagree": 0}, "on_each_pair's_order": {"agree": 3, "disagree": 0}, "mean_difference": -0.0633, "mean_absolute_difference_as_percent_of_the_mean_size": 3.2, "mean_absolute_difference_in_changes_between_members_as_percent_of_their_mean_size": 22.6}, "ωB97M-V against r²SCAN+rVV10": {"on_each_member's_sign": {"agree": 3, "disagree": 0}, "on_each_pair's_order": {"agree": 3, "disagree": 0}, "mean_difference": -0.0133, "mean_absolute_difference_as_percent_of_the_mean_size": 1.3, "mean_absolute_difference_in_changes_between_members_as_percent_of_their_mean_size": 14.5}}}]}